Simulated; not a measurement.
{"title": "Ordered monolayers of R–PO(OH)₂ (R = octadecyl) on bare W(110)", "method": "Plane-wave PAW DFT in VASP 6.6.1, at 0 K with no vibrations. rev-vdW-DF2 relaxed the structures, and r²SCAN+rVV10, optB88-vdW and BEEF-vdW are single points on those. The three vdW-DFs use VASP's recommended PAW datasets at 500 eV, and r²SCAN+rVV10 harder ones at 600 eV. The single points have real-space projectors, a dipole correction and on a metal a finer mesh of k-points than the relaxations. Smearing is Gaussian, of 0.15 eV on a metal and otherwise 0.03, and energies are extrapolated to none. At each density, rigid molecules with extended chains were packed from random starts, the learned potential PET-MAD-S with D3 relaxed and varied the best of those, and DFT relaxed the lowest few. The free molecule is the lowest of up to four conformers, with its chain extended.", "known_errors": "This kind of calculation missed our marks against measured monolayers, each of which was compared at its measured density, or else at the one with the lowest energy per molecule. For 33 layers the change of work function was off by 0.5 to 0.6 eV (69 to 87%, by the functional), mostly too negative, which is about as poor as guessing one value. Only 8 of those were measured from a clean face, and there rev-vdW-DF2 was off by 0.4 eV (56%). The tilts of 22 were off by 23° (109%), mostly too large. The thicknesses of 13 were off by 18%, and the densities of 18 by 19%, both mostly too small. The energies are unchecked. A second, harder search of 55 random layers found a packing over 0.1 eV lower for 3 of them, by up to 0.3 eV (16%). It moved their changes of work function, which depend strongly on the packing, by about 0.14 eV (12%) on average, and by up to 1.6 eV. Finer k-points moved 16 layers' energies by at most 0.02 eV (0.3% on average). The layer is a perfect crystal with at most three molecules in its cell, on a flat face. So small a cell can space the heads unevenly, which overstates a layer's crowding. A real layer has disordered chains, domains and pinholes, and may rebuild the face, as thiolates do on Cu, Ag and Au by binding adatoms. The search started from the stated form of the head, with acidic protons free to move, so another form may be lower. No barrier to forming the layer, or to its falling apart, was calculated. The energies leave out the entropy that a gas loses on binding, and any solvent, so they don't by themselves say which density forms. ", "face": {"name": "bare W(110)", "made": "The slab was cut from the bulk crystal, with 4 atomic layers. The lowest 2 are held at the bulk's places. It keeps the lattice constants of r²SCAN+rVV10, and was relaxed again in each layer's own cell."}, "molecule": {"formula": "C₁₈H₃₉O₃P", "smiles": "OP(=O)(O)CCCCCCCCCCCCCCCCCC", "R": "octadecyl"}, "equation": "R–PO(OH)₂ → RPO₃* + H₂", "notation": "* marks what is on the face, and a negative energy is downhill from the clean face and the gas. A tilt is from the face's normal, and the thickness runs from the clean face's highest atom to each molecule's highest, both other than H, and is averaged over the cell's molecules. The change of work function is that of the vacuum level over the face, against that under the slab.", "layers": [{"molecules_per_nm²": 4.72, "area_per_molecule_Å²": 21.2, "molecules_in_the_cell": 1, "k_points": "9×10", "energy_of_the_equation_per_molecule_eV": {"rev-vdW-DF2": -4.89, "r²SCAN+rVV10": -5.07, "optB88-vdW": -5.63, "BEEF-vdW": -4.17}, "energy_per_area_in_rev-vdW-DF2_eV_per_nm²": -23.1, "change_of_work_function_eV": {"rev-vdW-DF2": -1.73, "r²SCAN+rVV10": -1.75, "optB88-vdW": -1.66, "BEEF-vdW": -1.58}, "work_function_of_the_clean_slab_eV": {"rev-vdW-DF2": 5.07, "r²SCAN+rVV10": 5.02, "optB88-vdW": 5.07, "BEEF-vdW": 5.07}, "tilt_of_each_tail_degrees": [34], "thickness_Å": 22.1, "gauche_bonds_within_the_cell's_tails": 0, "each_molecule's_bonds_to_the_face_Å": ["O–W 2.05, O–W 2.05, O–W 2.06"], "packings_relaxed_with_the_potential": 79, "DFT's_other_packings_above_it_eV_per_molecule": [0.02, 0.03]}, {"molecules_per_nm²": 4.04, "area_per_molecule_Å²": 24.7, "molecules_in_the_cell": 2, "k_points": "5×8", "energy_of_the_equation_per_molecule_eV": {"rev-vdW-DF2": -4.81, "r²SCAN+rVV10": -5.01, "optB88-vdW": -5.55, "BEEF-vdW": -4.09}, "energy_per_area_in_rev-vdW-DF2_eV_per_nm²": -19.4, "change_of_work_function_eV": {"rev-vdW-DF2": -1.73, "r²SCAN+rVV10": -1.79, "optB88-vdW": -1.66, "BEEF-vdW": -1.58}, "work_function_of_the_clean_slab_eV": {"rev-vdW-DF2": 5.06, "r²SCAN+rVV10": 5.02, "optB88-vdW": 5.08, "BEEF-vdW": 5.07}, "tilt_of_each_tail_degrees": [46, 46], "thickness_Å": 19.3, "gauche_bonds_within_the_cell's_tails": 0, "each_molecule's_bonds_to_the_face_Å": ["O–W 2.05, O–W 2.07, O–W 2.08", "O–W 2.06, O–W 2.06, O–W 2.08"], "packings_relaxed_with_the_potential": 78, "DFT's_other_packings_above_it_eV_per_molecule": [0.13, 0.21]}, {"molecules_per_nm²": 3.54, "area_per_molecule_Å²": 28.3, "molecules_in_the_cell": 1, "k_points": "8×8", "energy_of_the_equation_per_molecule_eV": {"rev-vdW-DF2": -4.79, "r²SCAN+rVV10": -4.99, "optB88-vdW": -5.52, "BEEF-vdW": -4.15}, "energy_per_area_in_rev-vdW-DF2_eV_per_nm²": -17.0, "change_of_work_function_eV": {"rev-vdW-DF2": -1.61, "r²SCAN+rVV10": -1.67, "optB88-vdW": -1.54, "BEEF-vdW": -1.47}, "work_function_of_the_clean_slab_eV": {"rev-vdW-DF2": 5.07, "r²SCAN+rVV10": 5.02, "optB88-vdW": 5.06, "BEEF-vdW": 5.06}, "tilt_of_each_tail_degrees": [52], "thickness_Å": 17.3, "gauche_bonds_within_the_cell's_tails": 0, "each_molecule's_bonds_to_the_face_Å": ["O–W 2.05, O–W 2.07, O–W 2.09"], "packings_relaxed_with_the_potential": 78, "DFT's_other_packings_above_it_eV_per_molecule": [0.11, 0.16]}], "between_the_densities": {"molecules_per_nm²_with_the_lowest_energy_per_molecule": {"rev-vdW-DF2": 4.72, "r²SCAN+rVV10": 4.72, "optB88-vdW": 4.72, "BEEF-vdW": 4.72}, "one_density_is_within_0.05_eV_of_the_lowest_in_every_method": true, "energy_of_each_added_molecule_eV": {"from 3.54 to 4.04 per nm²": {"rev-vdW-DF2": -4.9, "r²SCAN+rVV10": -5.2, "optB88-vdW": -5.7, "BEEF-vdW": -3.6}, "from 4.04 to 4.72 per nm²": {"rev-vdW-DF2": -5.4, "r²SCAN+rVV10": -5.5, "optB88-vdW": -6.1, "BEEF-vdW": -4.7}}, "note": "An added molecule's energy is a small difference between two layers, which magnifies their errors several times."}, "structure_of_one_layer": {"molecules_per_nm²": 4.72, "cell_Å": [[0.913, 5.162, 0.0], [-3.65, 2.581, 0.0], [0.0, 0.0, 54.0]], "atoms_Å": ["W -2.74 3.87 1.00 held", "W -1.83 5.16 3.24 held", "W -1.83 1.29 5.47", "W -0.90 2.58 7.73", "W 0.00 3.87 1.00 held", "W 0.00 0.00 3.24 held", "W -2.74 3.87 5.47", "W -1.84 5.17 7.69", "W -1.83 1.29 1.00 held", "W -0.91 2.58 3.24 held", "W -0.00 3.87 5.49", "W -3.65 2.57 7.73", "O 0.75 4.97 9.77", "P -0.57 4.28 10.25", "O -0.79 2.81 9.77", "O -1.76 5.12 9.74", "C -0.58 4.30 12.04", "C -1.85 3.71 12.65", "C -1.97 4.03 14.14", "C -3.23 3.49 14.80", "C -3.36 3.89 16.27", "C -4.63 3.38 16.94", "C -4.77 3.81 18.40", "C -6.05 3.30 19.06", "C -6.20 3.75 20.51", "C -7.48 3.24 21.18", "C -7.63 3.69 22.63", "C -8.91 3.18 23.30", "C -9.05 3.64 24.75", "C -10.32 3.13 25.43", "C -10.44 3.58 26.88", "C -11.70 3.06 27.58", "C -11.82 3.53 29.03", "C -13.07 2.98 29.73", "H -0.47 5.37 12.31", "H 0.33 3.79 12.40", "H -2.74 4.09 12.11", "H -1.86 2.61 12.49", "H -1.08 3.64 14.67", "H -1.93 5.13 14.27", "H -3.26 2.39 14.71", "H -4.12 3.87 14.25", "H -2.47 3.53 16.83", "H -3.33 5.00 16.35", "H -4.66 2.27 16.88", "H -5.51 3.72 16.36", "H -4.74 4.92 18.45", "H -3.90 3.46 18.97", "H -6.93 3.65 18.48", "H -6.08 2.20 19.01", "H -6.18 4.86 20.56", "H -5.32 3.41 21.09", "H -7.50 2.13 21.13", "H -8.36 3.58 20.59", "H -7.61 4.80 22.67", "H -6.75 3.35 23.21", "H -8.93 2.08 23.25", "H -9.79 3.52 22.71", "H -9.04 4.75 24.79", "H -8.17 3.31 25.32", "H -10.34 2.02 25.39", "H -11.21 3.46 24.86", "H -9.55 3.26 27.45", "H -10.43 4.69 26.92", "H -11.71 1.96 27.55", "H -12.60 3.38 27.02", "H -10.92 3.23 29.59", "H -11.84 4.64 29.06", "H -13.14 3.34 30.77", "H -13.99 3.29 29.21", "H -13.06 1.88 29.76"]}, "run_times": ["rev-vdW-DF2 relaxation of a molecule in VASP, with the learned potential PET-MAD-S choosing the steps, 3 runs (61 atoms): 573 to 789 s each on 32 vCPUs (AMD EPYC).", "single points of a molecule in VASP, in rev-vdW-DF2, optB88-vdW, BEEF-vdW (61 atoms): 480 s on 32 vCPUs (AMD EPYC).", "single points of a molecule in VASP, in r²SCAN+rVV10 (61 atoms): 666 s on 32 vCPUs (Intel Xeon).", "rev-vdW-DF2 relaxation of a molecule in VASP, with the learned potential PET-MAD-S choosing the steps (2 atoms): 160 s on 8 vCPUs (AMD EPYC).", "single points of a molecule in VASP, in rev-vdW-DF2, optB88-vdW, BEEF-vdW (2 atoms): 206 s on 8 vCPUs (AMD EPYC).", "single points of a molecule in VASP, in r²SCAN+rVV10 (2 atoms): 183 s on 8 vCPUs (AMD EPYC).", "search over packings with the learned potential PET-MAD-S and D3, 2 runs (71 to 75 atoms): 433 to 439 s each on 16 vCPUs (AMD EPYC).", "rev-vdW-DF2 relaxation in VASP, with the learned potential PET-MAD-S choosing the steps, 14 runs (71 to 146 atoms): 1,818 to 31,469 s each on 32 vCPUs (AMD EPYC, Intel Xeon).", "rev-vdW-DF2 relaxation in VASP, with the learned potential PET-MAD-S choosing the steps, 8 runs (12 to 28 atoms): 746 to 4,964 s each on 16 vCPUs (AMD EPYC, Intel Xeon).", "single points in VASP, in rev-vdW-DF2, optB88-vdW, BEEF-vdW, 5 runs (71 to 146 atoms): 1,329 to 6,530 s each on 32 vCPUs (AMD EPYC, Intel Xeon).", "single points in VASP, in r²SCAN+rVV10, 6 runs (12 to 146 atoms): 3,587 to 13,707 s each on 32 vCPUs (AMD EPYC, Intel Xeon).", "single points in VASP, in rev-vdW-DF2, with spin, 3 runs (71 to 146 atoms): 691 to 2,238 s each on 32 vCPUs (AMD EPYC).", "single points in VASP, in rev-vdW-DF2, optB88-vdW, BEEF-vdW, 5 runs (12 to 28 atoms): 2,361 to 8,638 s each on 16 vCPUs (AMD EPYC, Intel Xeon).", "search over packings with the learned potential PET-MAD-S and D3 (146 atoms): 899 s on 32 vCPUs (AMD EPYC)."]}